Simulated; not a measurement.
{"material": "P-3m1 Sb₂Te(0001) on F-43m BN(110)", "family": "metals on semiconductors and insulators", "design": {"substrate": "BN F-43m", "film": "Sb2Te", "fit": 1}, "method": "One abrupt interface between two stoichiometric slabs in vacuum, at 0 K, with the film strained to the substrate. Indices are on the axes of each space group's standard setting. Each crystal was relaxed beforehand in r²SCAN+rVV10 in VASP. The learned potential PET-MAD ranked its faces and endings, and with D3 chose the arrangement, and but for magnetic metals and some other magnets set the film's thinning and inner displacements and each slab's far face, which DFT holds as they are. r²SCAN+rVV10 in our DFT code (PAW, 480 eV, dipole correction) relaxed up to 6 Å on each side of the interface, and the same atoms of each slab alone, for up to three pairs of endings. The values are those of the pair with the highest work of separation less the cost of its two cuts, which is the potential's less what the bare slabs gain in DFT. Band edges are those of the unstrained bulk crystals in HSE06, plus any spin–orbit shift from r²SCAN in VASP, lined up by the atoms' potentials in each slab's middle, and followed to the interface along any field there.", "check_against_measurements": {"summary": "The barriers were compared with published measurements on 249 pairs, whatever face was measured and with a pair's two barriers related by its measured gap, and were 0.45 eV off for electrons and 0.53 for holes (root mean square), with the largest misses on wide gaps. Their differences between two substrates under one metal beat predicting none, though for electrons only narrowly without the gaps of over 5 eV, but those between two metals on one substrate didn't: they were 0.44 eV off against 0.38, though 70% of those measured at 0.2 eV or more had the right sign. The works were compared with those of 62 pairs, mostly from liquid drops on ceramics or glass and then raised by 28% (the median by which the solid metals' calculated surface energies exceed their liquids' measured surface tensions), and were 0.76 J/m² too high on average, most of all on nitrides, SiC and diamond, and their differences were worse than predicting none (1.04 against 0.54 J/m²). The dipole is unchecked. Where two metals' barriers were calculated to differ by 0.65 eV or more, the measured difference was typically a third of that, so a ranking of metals is the calculation's, and may not hold in real contacts. The 25 electron barriers that were calculated at 0.6 eV or less, with 1.5 eV or more for holes, were 0.5 eV too low on average. About a fifth of the library was added after this comparison: most of its magnets, ordered alloys and semimetals, every crystal of over 24 atoms, and those with Pr, Nd or a noble gas. Eleven electron barriers with those metals, seven of them Cr's, were then 0.77 eV off, or 0.43 without Cr on BN, which was 2.2 eV too low. Three more were stopped unfinished.", "properties": {"electron barrier": {"bar": "missed, with an error in a change of substrate of 0.63 eV, against a bar of 0.40 and 1.31 for predicting no change", "least_change_taken_as_resolved": "0.65 eV"}, "hole barrier": {"bar": "missed, with an error in a change of substrate of 0.80 eV, against a bar of 0.40 and 1.71 for predicting no change", "least_change_taken_as_resolved": "0.8 eV"}}, "failed": {"a barrier's change between two metals on one substrate": "an error of 0.44 eV, against a bar of 0.40 and 0.38 for predicting no change", "work of separation": "an error in a change of 1.04 J/m², against a bar of 0.45 and 0.54 for predicting no change"}}, "known_limit": "Against measurements of liquid metals on crystals with a gap, this method's works of separation did worse than predicting no change. They are those of ideal, clean faces, and can be many times the measured ones, above all on diamond, SiC and nitrides. Our DFT code often warns that a k-mesh, which is shifted off Γ, lacks the crystal's symmetry. For 107 bulk crystals with that warning, the HSE06 gaps were within 0.1 eV of VASP's. Its effect on the slabs is untested.", "warnings": ["Nothing tests how far the two crystals would react in time, or whether this interface could be grown. Other faces, endings or oxygen contents can give very different values."], "caution": "Some of these results are doubtful; see the notes after them.", "substrate": {"formula": "BN", "space_group": "F-43m", "lattice_lengths_A": [3.611, 3.611, 3.611], "face": "(110)", "cells_in_the_ending": 1, "outer_planes_before_relaxing": "BN, BN at 1.3 Å, BN at 2.6 Å", "on_the_relaxed_bare_face": "each element's outermost atom lies at a depth of 0.0 Å for N and 0.2 Å for B", "hse06_gap_eV": 5.79, "r2scan_rvv10_gap_without_spin_orbit_coupling_eV": 4.96, "spin_orbit_coupling_included": false, "bare_ionisation_energy_eV": 7.94, "bare_electron_affinity_eV": 2.15}, "film": {"formula": "Sb2Te", "space_group": "P-3m1", "lattice_lengths_A": [4.316, 4.316, 17.768], "face": "(0001)", "cells_in_the_ending": 1, "outer_planes_before_relaxing": "Te, Sb at 1.7 Å", "on_the_relaxed_bare_face": "each element's outermost atom lies at a depth of 0.0 Å for Te and 1.7 Å for Sb", "note": "The lattice lengths are the unstrained crystal's, and the bare levels the strained film's.", "bare_work_function_eV": 4.12}, "fit": "6 cells of Sb₂Te(0001) on 10 of BN(110), with [1-210] along [3-32], in 92.2 Å² and 274 atoms; the film is strained by −1.4% and −3.4% in the plane and +3.9% along its normal", "values": {"electron_barrier_eV": 1.92, "hole_barrier_eV": 3.88, "work_of_separation_J_per_m2": 0.29, "shortest_distance_across_A": 3.45, "interface_dipole_eV": 0.05}, "standard_errors": {"electron_barrier_eV": 0.07, "hole_barrier_eV": 0.07, "interface_dipole_eV": 0.07, "shortest_distance_across_A": 0.05}, "definitions": {"electron_barrier_eV": "The substrate's conduction edge less the Fermi level.", "hole_barrier_eV": "The Fermi level less the substrate's valence edge.", "work_of_separation_J_per_m2": "The energy to part the interface into two relaxed slabs, with the film still strained.", "shortest_distance_across_A": "The shortest distance between an atom of the substrate and one of the film.", "interface_dipole_eV": "How far joining raises the film's levels against the substrate's, from where a common vacuum level puts them.", "standard_errors": "Rough allowances for tied endings, a field in a slab, charge in r²SCAN's bands or a semimetal's gap on the k-mesh. They aren't statistical, and leave out the method's own error."}, "search": ["the learned potential PET-MAD, with D3's dispersion, relaxed 32 placings of 2 pairs of endings, and has a work of separation of 0.31 J/m² for this one", "BN ends, before relaxing and in one cell of its face, in BN, BN at 1.3 Å, BN at 2.6 Å", "Sb₂Te ends, before relaxing and in one cell of its face, in Te, Sb at 1.7 Å"], "other_endings": ["in the same DFT with Sb₂Te ending in Sb, Sb at 1.5 Å, which ranks 0.01 J/m² behind: electron barrier 1.87 eV, hole barrier 3.92 eV, dipole +0.06 eV and work of separation 0.28 J/m², with a bare work function of 4.09 eV for Sb₂Te and Sb–N nearest across (its joined cell's furthest atom, of B, moved 0.29 Å)", "another pair of endings ties with the first, in this ranking or in the potential's alone, so its values could have come first"], "bonding": "shortest distance across 3.45 Å (Te–N, the film's atom first); contacts within 1.17 times their covalent radii and 0.7 Å of both atoms' shortest: none", "structure": {"cell_A": [[-7.659, 3.611, 0.0], [-2.553, -10.832, 0.0], [0.0, 0.0, 44.8]], "symbols": "B N B N B N B N B N B N B N B N B N B N B N B N B N B N B N B N B N B N B N B N B N B N B N B N B N B N B N B N B N B N B N B N B N B N B N B N B N B N B N B N B N B N B N B N B N B N B N B N B N B N B N B N B N B N B N B N B N B N B N B N B N B N B N B N B N B N B N B N B N B N B N B N B N B N B N B N B N B N B N B N B N B N B N B N B N B N B N B N B N B N B N B N B N B N B N B N B N B N B N B N B N B N B N B N B N B N B N B N B N B N Sb Sb Sb Sb Te Sb Te Sb Te Sb Sb Sb Sb Te Sb Te Sb Te Sb Sb Sb Sb Te Sb Te Sb Te Sb Sb Sb Sb Te Sb Te Sb Te Sb Sb Sb Sb Te Sb Te Sb Te Sb Sb Sb Sb Te Sb Te Sb Te", "substrate_atoms": 220, "positions_from_the_learned_potential_A": [[-7.66, -3.8, 6.82], [-6.38, -4.46, 6.6], [-6.38, -5.42, 7.82], [-7.66, -6.3, 7.84], [-7.66, -7.22, 9.16], [-6.38, -4.51, 9.14], [-6.38, -5.42, 10.41], [-7.66, -6.32, 10.41], [-7.66, -3.61, 11.69], [-6.38, -4.51, 11.69], [-6.38, -5.42, 12.97], [-7.66, -6.32, 12.97], [-7.66, -7.22, 14.24], [-6.38, -4.51, 14.24], [-6.38, -5.42, 15.52], [-7.66, -6.32, 15.52], [-7.66, -7.23, 16.77], [-6.38, -4.51, 16.78], [-6.38, -5.41, 18.1], [-7.66, -6.29, 18.09], [-7.66, -7.4, 19.11], [-6.38, -4.45, 19.34], [-7.66, -0.19, 6.82], [-6.38, -0.85, 6.6], [-6.38, -1.81, 7.82], [-7.66, -2.69, 7.84], [-7.66, -3.61, 9.16], [-6.38, -0.9, 9.14], [-6.38, -1.81, 10.41], [-7.66, -2.71, 10.41], [-7.66, -0.0, 11.69], [-6.38, -0.9, 11.69], [-6.38, -1.81, 12.97], [-7.66, -2.71, 12.97], [-7.66, -3.61, 14.24], [-6.38, -0.9, 14.24], [-6.38, -1.81, 15.52], [-7.66, -2.71, 15.52], [-7.66, -3.62, 16.76], [-6.38, -0.9, 16.79], [-6.38, -1.8, 18.1], [-7.66, -2.69, 18.09], [-7.66, -3.8, 19.11], [-6.38, -0.84, 19.35], [-7.66, 3.42, 6.82], [-6.38, 2.76, 6.6], [-6.38, 1.8, 7.82], [-7.66, 0.92, 7.84], [-7.66, -0.0, 9.16], [-6.38, 2.71, 9.14], [-6.38, 1.81, 10.41], [-7.66, 0.9, 10.41], [-0.0, -0.0, 11.69], [-6.38, 2.71, 11.69], [-6.38, 1.81, 12.97], [-7.66, 0.9, 12.97], [-7.66, 0.0, 14.24], [-6.38, 2.71, 14.24], [-6.38, 1.81, 15.52], [-7.66, 0.9, 15.52], [-7.66, -0.0, 16.77], [-6.38, 2.71, 16.78], [-6.38, 1.81, 18.1], [-7.66, 0.93, 18.1], [-7.66, -0.18, 19.11], [-6.38, 2.77, 19.34], [-5.11, -3.8, 6.82], [-3.83, -4.46, 6.6], [-3.83, -5.42, 7.82], [-5.11, -6.3, 7.84], [-5.11, -7.22, 9.16], [-3.83, -4.51, 9.14], [-3.83, -5.42, 10.41], [-5.11, -6.32, 10.41], [-5.11, -3.61, 11.69], [-3.83, -4.51, 11.69], [-3.83, -5.42, 12.97], [-5.11, -6.32, 12.97], [-5.11, -7.22, 14.24], [-3.83, -4.51, 14.24], [-3.83, -5.42, 15.52], [-5.11, -6.32, 15.52], [-5.11, -7.23, 16.77], [-3.83, -4.5, 16.79], [-3.83, -5.41, 18.1], [-5.11, -6.29, 18.09], [-5.11, -7.4, 19.11], [-3.83, -4.45, 19.34], [-5.11, -0.19, 6.82], [-3.83, -0.85, 6.6], [-3.83, -1.81, 7.82], [-5.11, -2.69, 7.84], [-5.11, -3.61, 9.16], [-3.83, -0.9, 9.14], [-3.83, -1.81, 10.41], [-5.11, -2.71, 10.41], [-5.11, -0.0, 11.69], [-3.83, -0.9, 11.69], [-3.83, -1.81, 12.97], [-5.11, -2.71, 12.97], [-5.11, -3.61, 14.24], [-3.83, -0.9, 14.24], [-3.83, -1.81, 15.52], [-5.11, -2.71, 15.52], [-5.11, -3.61, 16.77], [-3.82, -0.9, 16.79], [-3.83, -1.81, 18.1], [-5.11, -2.68, 18.1], [-5.1, -3.79, 19.11], [-3.83, -0.84, 19.34], [-7.66, -7.41, 6.82], [-6.38, -8.07, 6.6], [-3.83, 1.8, 7.82], [-5.11, 0.92, 7.84], [-5.11, -0.0, 9.16], [-6.38, -8.13, 9.14], [-3.83, 1.81, 10.41], [-5.11, 0.9, 10.41], [-7.66, -7.22, 11.69], [-6.38, -8.12, 11.69], [-3.83, 1.81, 12.97], [-5.11, 0.9, 12.97], [-5.11, 0.0, 14.24], [-6.38, -8.12, 14.24], [-3.83, 1.81, 15.52], [-5.11, 0.9, 15.52], [-5.1, -0.0, 16.77], [-6.38, -8.13, 16.79], [-6.38, -9.02, 18.1], [-5.11, 0.93, 18.1], [-5.11, -0.18, 19.11], [-6.39, -8.06, 19.33], [-2.55, -3.8, 6.82], [-1.28, -4.46, 6.6], [-8.94, -1.81, 7.82], [-2.55, -6.3, 7.84], [-2.55, -7.22, 9.16], [-1.28, -4.51, 9.14], [-8.94, -1.81, 10.41], [-2.55, -6.32, 10.41], [-2.55, -3.61, 11.69], [-1.28, -4.51, 11.69], [-8.94, -1.81, 12.97], [-2.55, -6.32, 12.97], [-2.55, -7.22, 14.24], [-1.28, -4.51, 14.24], [-1.28, -5.42, 15.52], [-2.55, -6.32, 15.52], [-2.55, -7.23, 16.77], [-1.28, -4.51, 16.79], [-8.93, -1.81, 18.1], [-2.56, -6.29, 18.1], [-2.55, -7.4, 19.12], [-1.27, -4.45, 19.34], [-2.55, -0.19, 6.82], [-1.28, -0.85, 6.6], [-1.28, -1.81, 7.82], [-2.55, -2.69, 7.84], [-2.55, -3.61, 9.16], [-1.28, -0.9, 9.14], [-1.28, -1.81, 10.41], [-2.55, -2.71, 10.41], [-2.55, -0.0, 11.69], [-1.28, -0.9, 11.69], [-1.28, -1.81, 12.97], [-2.55, -2.71, 12.97], [-2.55, -3.61, 14.24], [-1.28, -0.9, 14.24], [-1.28, -1.81, 15.52], [-2.55, -2.71, 15.52], [-2.55, -3.61, 16.77], [-1.28, -0.91, 16.79], [-1.28, -1.8, 18.1], [-2.55, -2.68, 18.1], [-2.55, -3.79, 19.12], [-1.28, -0.83, 19.34], [-5.11, -7.41, 6.82], [-3.83, -8.07, 6.6], [-3.83, -9.03, 7.82], [-2.55, 0.92, 7.84], [-2.55, -0.0, 9.16], [-3.83, -8.13, 9.14], [-3.83, -9.03, 10.41], [-2.55, 0.9, 10.41], [-5.11, -7.22, 11.69], [-3.83, -8.12, 11.69], [-3.83, -9.03, 12.97], [-2.55, 0.9, 12.97], [-2.55, 0.0, 14.24], [-3.83, -8.12, 14.24], [-3.83, -9.03, 15.52], [-2.55, 0.9, 15.52], [-2.55, -0.0, 16.76], [-3.83, -8.12, 16.79], [-3.83, -9.02, 18.1], [-2.55, 0.93, 18.09], [-2.56, -0.18, 19.11], [-3.83, -8.06, 19.33], [-2.55, -7.41, 6.82], [-8.94, -4.46, 6.6], [-8.94, -5.42, 7.82], [-2.55, -9.91, 7.84], [-7.66, 3.61, 9.16], [-8.94, -4.51, 9.14], [-8.94, -5.42, 10.41], [-2.55, -9.93, 10.41], [-2.55, -7.22, 11.69], [-8.94, -4.51, 11.69], [-8.94, -5.42, 12.97], [-2.55, -9.93, 12.97], [0.0, 0.0, 14.24], [-8.94, -4.51, 14.24], [-8.94, -5.42, 15.52], [-2.55, -9.93, 15.52], [-7.66, 3.6, 16.77], [-8.93, -4.51, 16.79], [-8.94, -5.41, 18.1], [-2.55, -9.9, 18.1], [-7.65, 3.43, 19.11], [-8.94, -4.44, 19.34], [-3.66, 0.82, 38.2], [-7.62, -8.02, 36.64], [-6.04, 0.58, 34.27], [-3.62, 0.77, 32.71], [-7.61, -8.04, 30.01], [-6.05, 0.59, 28.27], [-3.61, 0.78, 26.31], [-7.57, -8.07, 24.25], [-5.98, 0.55, 22.54], [-6.64, -5.8, 38.2], [-8.05, -3.81, 36.64], [-9.02, -6.04, 34.27], [-6.6, -5.85, 32.71], [-8.04, -3.82, 30.01], [-9.03, -6.03, 28.27], [-6.6, -5.85, 26.3], [-8.02, -3.86, 24.22], [-8.97, -6.1, 22.5], [-7.06, -1.59, 38.2], [-0.82, -3.21, 36.64], [-1.79, -5.44, 34.27], [-7.03, -1.64, 32.71], [-0.8, -3.22, 30.01], [-1.79, -5.43, 28.27], [-7.03, -1.65, 26.29], [-8.42, 0.33, 24.25], [-1.78, -5.5, 22.51], [-7.49, 2.62, 38.2], [-3.79, -9.83, 36.64], [-2.21, -1.23, 34.27], [-7.45, 2.57, 32.71], [-3.78, -9.84, 30.01], [-2.22, -1.22, 28.27], [-7.46, 2.55, 26.29], [-3.72, -9.9, 24.27], [-2.17, -1.29, 22.56], [-2.81, -7.61, 38.2], [-4.22, -5.61, 36.64], [-5.19, -7.85, 34.27], [-2.77, -7.66, 32.71], [-4.21, -5.63, 30.01], [-5.2, -7.84, 28.27], [-2.77, -7.66, 26.29], [-4.15, -5.67, 24.28], [-5.15, -7.88, 22.58], [-3.24, -3.39, 38.2], [-4.65, -1.4, 36.64], [-5.62, -3.63, 34.27], [-3.2, -3.44, 32.71], [-4.63, -1.42, 30.01], [-5.62, -3.63, 28.27], [-3.18, -3.44, 26.31], [-4.57, -1.45, 24.28], [-5.56, -3.66, 22.57]], "relaxed_positions_A": [[-7.66, -3.8, 6.82], [-6.38, -4.46, 6.6], [-6.38, -5.42, 7.82], [-7.66, -6.3, 7.84], [-7.66, -7.22, 9.16], [-6.38, -4.51, 9.14], [-6.38, -5.42, 10.41], [-7.66, -6.32, 10.41], [-7.66, -3.61, 11.69], [-6.38, -4.51, 11.69], [-6.38, -5.42, 12.97], [-7.66, -6.32, 12.97], [-7.66, -7.22, 14.24], [-6.38, -4.51, 14.24], [-6.38, -5.42, 15.52], [-7.66, -6.32, 15.52], [-7.66, -7.23, 16.78], [-6.38, -4.52, 16.79], [-6.38, -5.43, 18.13], [-7.66, -6.31, 18.1], [-7.66, -7.41, 19.14], [-6.38, -4.47, 19.34], [-7.66, -0.19, 6.82], [-6.38, -0.85, 6.6], [-6.38, -1.81, 7.82], [-7.66, -2.69, 7.84], [-7.66, -3.61, 9.16], [-6.38, -0.9, 9.14], [-6.38, -1.81, 10.41], [-7.66, -2.71, 10.41], [-7.66, 0.0, 11.69], [-6.38, -0.9, 11.69], [-6.38, -1.81, 12.97], [-7.66, -2.71, 12.97], [-7.66, -3.61, 14.24], [-6.38, -0.9, 14.24], [-6.38, -1.81, 15.52], [-7.66, -2.71, 15.52], [-7.65, -3.62, 16.78], [-6.38, -0.91, 16.79], [-6.38, -1.82, 18.13], [-7.66, -2.69, 18.1], [-7.66, -3.8, 19.13], [-6.38, -0.86, 19.34], [-7.66, 3.42, 6.82], [-6.38, 2.76, 6.6], [-6.38, 1.8, 7.82], [-7.66, 0.92, 7.84], [-7.66, -0.0, 9.16], [-6.38, 2.71, 9.14], [-6.38, 1.81, 10.41], [-7.66, 0.9, 10.41], [0.0, 0.0, 11.69], [-6.38, 2.71, 11.69], [-6.38, 1.81, 12.97], [-7.66, 0.9, 12.97], [-7.66, 0.0, 14.24], [-6.38, 2.71, 14.24], [-6.38, 1.81, 15.52], [-7.66, 0.9, 15.52], [-7.65, -0.01, 16.78], [-6.38, 2.7, 16.79], [-6.38, 1.79, 18.12], [-7.66, 0.92, 18.1], [-7.65, -0.19, 19.13], [-6.38, 2.76, 19.34], [-5.11, -3.8, 6.82], [-3.83, -4.46, 6.6], [-3.83, -5.42, 7.82], [-5.11, -6.3, 7.84], [-5.11, -7.22, 9.16], [-3.83, -4.51, 9.14], [-3.83, -5.42, 10.41], [-5.11, -6.32, 10.41], [-5.11, -3.61, 11.69], [-3.83, -4.51, 11.69], [-3.83, -5.42, 12.97], [-5.11, -6.32, 12.97], [-5.11, -7.22, 14.24], [-3.83, -4.51, 14.24], [-3.83, -5.42, 15.52], [-5.11, -6.32, 15.52], [-5.1, -7.23, 16.78], [-3.83, -4.52, 16.79], [-3.83, -5.43, 18.13], [-5.1, -6.3, 18.1], [-5.1, -7.41, 19.13], [-3.83, -4.46, 19.35], [-5.11, -0.19, 6.82], [-3.83, -0.85, 6.6], [-3.83, -1.81, 7.82], [-5.11, -2.69, 7.84], [-5.11, -3.61, 9.16], [-3.83, -0.9, 9.14], [-3.83, -1.81, 10.41], [-5.11, -2.71, 10.41], [-5.11, 0.0, 11.69], [-3.83, -0.9, 11.69], [-3.83, -1.81, 12.97], [-5.11, -2.71, 12.97], [-5.11, -3.61, 14.24], [-3.83, -0.9, 14.24], [-3.83, -1.81, 15.52], [-5.11, -2.71, 15.52], [-5.11, -3.62, 16.78], [-3.83, -0.91, 16.79], [-3.83, -1.82, 18.12], [-5.1, -2.69, 18.1], [-5.11, -3.8, 19.14], [-3.83, -0.85, 19.34], [-7.66, -7.41, 6.82], [-6.38, -8.07, 6.6], [-3.83, 1.8, 7.82], [-5.11, 0.92, 7.84], [-5.11, -0.0, 9.16], [-6.38, -8.13, 9.14], [-3.83, 1.81, 10.41], [-5.11, 0.9, 10.41], [-7.66, -7.22, 11.69], [-6.38, -8.12, 11.69], [-3.83, 1.81, 12.97], [-5.11, 0.9, 12.97], [-5.11, 0.0, 14.24], [-6.38, -8.12, 14.24], [-3.83, 1.81, 15.52], [-5.11, 0.9, 15.52], [-5.11, -0.01, 16.78], [-6.38, -8.13, 16.79], [-6.38, -9.04, 18.12], [-5.1, 0.91, 18.1], [-5.11, -0.19, 19.14], [-6.38, -8.07, 19.34], [-2.55, -3.8, 6.82], [-1.28, -4.46, 6.6], [-8.94, -1.81, 7.82], [-2.55, -6.3, 7.84], [-2.55, -7.22, 9.16], [-1.28, -4.51, 9.14], [-8.94, -1.81, 10.41], [-2.55, -6.32, 10.41], [-2.55, -3.61, 11.69], [-1.28, -4.51, 11.69], [-8.94, -1.81, 12.97], [-2.55, -6.32, 12.97], [-2.55, -7.22, 14.24], [-1.28, -4.51, 14.24], [-1.28, -5.42, 15.52], [-2.55, -6.32, 15.52], [-2.55, -7.23, 16.78], [-1.27, -4.52, 16.79], [-8.94, -1.82, 18.12], [-2.55, -6.3, 18.1], [-2.55, -7.41, 19.13], [-1.27, -4.46, 19.34], [-2.55, -0.19, 6.82], [-1.28, -0.85, 6.6], [-1.28, -1.81, 7.82], [-2.55, -2.69, 7.84], [-2.55, -3.61, 9.16], [-1.28, -0.9, 9.14], [-1.28, -1.81, 10.41], [-2.55, -2.71, 10.41], [-2.55, 0.0, 11.69], [-1.28, -0.9, 11.69], [-1.28, -1.81, 12.97], [-2.55, -2.71, 12.97], [-2.55, -3.61, 14.24], [-1.28, -0.9, 14.24], [-1.28, -1.81, 15.52], [-2.55, -2.71, 15.52], [-2.55, -3.62, 16.78], [-1.28, -0.91, 16.79], [-1.27, -1.82, 18.12], [-2.55, -2.69, 18.1], [-2.55, -3.8, 19.13], [-1.27, -0.85, 19.34], [-5.11, -7.41, 6.82], [-3.83, -8.07, 6.6], [-3.83, -9.03, 7.82], [-2.55, 0.92, 7.84], [-2.55, -0.0, 9.16], [-3.83, -8.13, 9.14], [-3.83, -9.03, 10.41], [-2.55, 0.9, 10.41], [-5.11, -7.22, 11.69], [-3.83, -8.12, 11.69], [-3.83, -9.03, 12.97], [-2.55, 0.9, 12.97], [-2.55, 0.0, 14.24], [-3.83, -8.12, 14.24], [-3.83, -9.03, 15.52], [-2.55, 0.9, 15.52], [-2.55, -0.01, 16.78], [-3.83, -8.13, 16.79], [-3.83, -9.04, 18.12], [-2.55, 0.91, 18.1], [-2.55, -0.19, 19.13], [-3.82, -8.07, 19.34], [-2.55, -7.41, 6.82], [-8.94, -4.46, 6.6], [-8.94, -5.42, 7.82], [-2.55, -9.91, 7.84], [-7.66, 3.61, 9.16], [-8.94, -4.51, 9.14], [-8.94, -5.42, 10.41], [-2.55, -9.93, 10.41], [-2.55, -7.22, 11.69], [-8.94, -4.51, 11.69], [-8.94, -5.42, 12.97], [-2.55, -9.93, 12.97], [0.0, 0.0, 14.24], [-8.94, -4.51, 14.24], [-8.94, -5.42, 15.52], [-2.55, -9.93, 15.52], [-7.66, 3.6, 16.78], [-8.93, -4.52, 16.79], [-8.93, -5.43, 18.13], [-2.55, -9.91, 18.1], [-7.65, 3.42, 19.13], [-8.93, -4.46, 19.34], [-3.66, 0.81, 38.28], [-7.62, -8.03, 36.72], [-6.04, 0.57, 34.35], [-3.62, 0.76, 32.79], [-7.61, -8.04, 30.09], [-6.05, 0.58, 28.35], [-3.61, 0.77, 26.36], [-7.58, -8.09, 24.31], [-6.0, 0.55, 22.6], [-6.64, -5.81, 38.28], [-8.05, -3.82, 36.72], [-9.02, -6.05, 34.35], [-6.6, -5.86, 32.79], [-8.04, -3.83, 30.09], [-9.03, -6.04, 28.35], [-6.59, -5.86, 26.36], [-8.01, -3.88, 24.31], [-8.99, -6.11, 22.59], [-7.06, -1.6, 38.28], [-0.82, -3.22, 36.72], [-1.79, -5.45, 34.35], [-7.03, -1.65, 32.79], [-0.8, -3.23, 30.09], [-1.79, -5.44, 28.35], [-7.03, -1.66, 26.35], [-8.44, 0.32, 24.34], [-1.76, -5.52, 22.61], [-7.49, 2.62, 38.28], [-3.79, -9.84, 36.72], [-2.21, -1.24, 34.35], [-7.45, 2.56, 32.79], [-3.78, -9.85, 30.09], [-2.22, -1.23, 28.35], [-7.46, 2.55, 26.33], [-3.75, -9.93, 24.35], [-2.19, -1.31, 22.63], [-2.81, -7.61, 38.28], [-4.22, -5.62, 36.72], [-5.19, -7.85, 34.35], [-2.77, -7.67, 32.79], [-4.21, -5.64, 30.09], [-5.2, -7.85, 28.35], [-2.76, -7.67, 26.33], [-4.16, -5.7, 24.35], [-5.15, -7.89, 22.64], [-3.24, -3.4, 38.28], [-4.65, -1.41, 36.72], [-5.62, -3.64, 34.35], [-3.2, -3.45, 32.79], [-4.63, -1.42, 30.09], [-5.62, -3.64, 28.35], [-3.18, -3.45, 26.34], [-4.6, -1.48, 24.33], [-5.56, -3.65, 22.62]], "largest_force_eV_per_A": 0.162}, "notes_on_the_results": {"warnings": ["Sb₂Te has few states at its Fermi level, which its faces, strain or doping can therefore move, and it's calculated without spin–orbit coupling. On this k-mesh its slab shows a gap of 0.14 eV, within which that level is unsure, and the standard errors allow half of it."]}, "run_times": ["structure search with the learned potential PET-MAD and D3 (274 atoms): 1,395 s on 16 vCPUs (AMD EPYC).", "r²SCAN+rVV10 potentials and edges of a bulk crystal in our DFT code (2 atoms): 5 s on 16 vCPUs (AMD EPYC).", "HSE06 band edges of a bulk crystal in our DFT code (2 atoms): 6 s on 16 vCPUs (AMD EPYC).", "r²SCAN+rVV10 relaxation of a slab in our DFT code, 5 runs (54 to 274 atoms): 49 to 1,118 s each on 16 vCPUs (Intel Xeon).", "r²SCAN+rVV10 single point of a slab in our DFT code, 2 runs (274 atoms): 628 to 645 s each on 60 vCPUs (Intel Xeon).", "r²SCAN+rVV10 single point of a slab in our DFT code, 3 runs (54 to 220 atoms): 76 to 766 s each on 16 vCPUs (Intel Xeon)."]}